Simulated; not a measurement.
{"formula": "Pd7GeP2", "space_group": "I4/mmm", "property": "orbital make-up of the electronic states", "method": {"name": "r²SCAN, with Löwdin's projections of the states", "program": "our DFT code", "known_error": "In our tests on 61 crystals, our DFT code and VASP agreed within 0.05 eV on a centre and 1 point on a share nine times in ten, but another choice of orbitals often changes a share by 10 to 60% of itself, and typically moves a centre by 0.1 eV, or by 0.3 for an early metal's d and 0.7 for a metal's p."}, "notes": ["Our DFT code projects the states on free atoms' orbitals, made orthogonal by Löwdin's method, and our own script averages over energy, so counts and shares are approximate.", "A shell's centre is the mean energy of the middle 80% of its filled states, over all its element's atoms, and its marks are the means around their 10% and 90% points. Its count includes its share of the bonds, so a formally empty shell has one too.", "Energies are from the Fermi level, and states are counted down to −12 eV, or −17 for Ge 4s, Ge 4p and P 3p. A shell may have gaps between its marks, so its centre is a mean and needn't be a level. Weight in a distant band can pull a mark far out, and the centre too.", "Densities of states are of both spins, and are converged to about 5%, except beside narrow peaks and in dips. Those at the Fermi level are averaged over about 0.1 eV, so beside a steep edge they take in its tail.", "The rest of the states lies in shells that aren't named, such as most elements' outer s, or in no orbital, as between the atoms. Most metals' empty p shells aren't projected on, so their neighbours' counts and shares take in part of that weight."], "values": {"filled_shells": {"Pd 4d": {"electrons_per_atom": 9.2, "centre_eV": -3.63, "lower_mark_eV": -5.9, "upper_mark_eV": -1.8}, "Ge 4s": {"electrons_per_atom": 1.5, "centre_eV": -8.88, "lower_mark_eV": -10.4, "upper_mark_eV": -1.7}, "Ge 4p": {"electrons_per_atom": 2.6, "centre_eV": -4.28, "lower_mark_eV": -6.2, "upper_mark_eV": -0.9}, "P 3p": {"electrons_per_atom": 3.5, "centre_eV": -5.57, "lower_mark_eV": -7.3, "upper_mark_eV": -1.2}}, "states_at_the_fermi_level_per_eV_per_atom": 0.54, "mean_states_per_eV_per_atom_in_ranges_from_the_fermi_level": {"−1.5 to 0 eV": 0.41, "−0.3 to 0 eV": 0.35, "0 to 0.3 eV": 0.54, "0 to 1.5 eV": 0.46}, "shares_at_the_fermi_level_percent": {"Pd 4d": 55, "P 3p": 22, "Ge 4p": 10, "Ge 4s": 2, "the rest": 12}, "states_at_the_fermi_level_per_eV_per_atom_of_its_element": {"Pd 4d": 0.42, "Ge 4s": 0.11, "Ge 4p": 0.53, "P 3p": 0.58}}, "structure": {"cell": {"a": 3.932, "c": 19.47}, "sites": [["Pd", "2a", 0, 0, 0], ["Pd", "4d", 0, 0.5, 0.25], ["Pd", "8g", 0, 0.5, 0.1032], ["Ge", "2b", 0, 0, 0.5], ["P", "4e", 0, 0, 0.1723]], "relaxed_in": "r²SCAN", "starting_structure": "a guess, made by putting other elements into a known structure and scaling its cell"}, "ground_state": {"method": "r²SCAN", "program": "our DFT code", "energy_above_hull_meV_per_atom": 63, "magnetic_order": "none"}, "notes_on_the_results": {"notes": ["Within 1.5 eV of the Fermi level the density of states, per eV and atom and averaged over about 0.1 eV, is highest (0.78) at the lower end of that range. Within 1.5 eV of the Fermi level it is lowest (0.30) at −0.25 eV."]}, "run_times": {"this_property": ["Our DFT code, r²SCAN single point with density of states (10 atoms, 9×9×9 k-mesh, 17×17×17 k-mesh for the density of states): 29 s on 16 vCPUs (AMD EPYC)."]}}